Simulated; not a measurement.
{"formula": "Gd2GeAt2", "space_group": "R-3m", "property": "effective masses", "method": {"name": "r²SCAN+rVV10 without spin–orbit coupling or phonons, as the bare bands' conductivity masses, averaged over each edge's carriers at 300 K", "program": "The DFT code and BoltzTraP2 26.3.1", "known_error": "We have no test on magnets, whose masses depend strongly on the functional."}, "notes": ["A carrier's mass is the harmonic mean over directions.", "The distance to the next band is the least at one k-point, among the states within 0.1 eV of the edge.", "The masses are averaged over magnetic domains.", "The moments are held in their order, which a real crystal may have lost at 300 K. Another order, even of nearly the same energy, can halve or double a heavy mass.", "The remaining notes are on the crystal's structure and ground state.", "Nearly all the compounds of At from which the hull is built are copies of like elements' compounds, so a missing competing phase is likelier than usual.", "Spin–orbit coupling, left out unless a result names it, is strong in At. In our r²SCAN tests it raised four astatides' formation energies by 0.2 eV per At atom, lowered KAtF₄'s by as much, and narrowed the astatides' gaps by up to 0.9 eV.", "The ground state's two gaps alone don't show whether spin–orbit coupling has inverted the bands.", "With spin–orbit coupling a gap in r²SCAN+rVV10 is usually too narrow, unless the bands are inverted, so it needn't be nearer the real one than the gap without.", "r²SCAN+rVV10 can choose the wrong magnetic order, or give one to a crystal that really has none."], "caution": "Some of these results are doubtful; see the notes after them.", "structure": {"cell": {"a": 4.29, "c": 32.556}, "sites": [["Gd", "6c", 0, 0, 0.3814], ["Ge", "3a", 0, 0, 0], ["At", "6c", 0, 0, 0.2201]], "relaxed_in": "r²SCAN+rVV10", "starting_structure": "a guess, made by putting other elements into another crystal's structure, with its cell estimated from like compounds, by learned potentials and a fit to DFT's volumes"}, "values": {"electron_mass_mₑ": 0.47, "electron_masses_by_direction_mₑ": {"in the ab plane": 0.32, "along c": 12}, "electron_density_of_states_mass_mₑ": 1.9, "effective_density_of_conduction_states_at_300_K_per_cm3": 6.5e+19, "distance_to_the_next_conduction_band_of_its_spin_eV": 0.0, "hole_mass_mₑ": 0.99, "hole_masses_by_direction_mₑ": {"in the ab plane": 0.69, "along c": 6.2}, "hole_density_of_states_mass_mₑ": 1.6, "effective_density_of_valence_states_at_300_K_per_cm3": 5.1e+19, "distance_to_the_next_valence_band_of_its_spin_eV": 0.0}, "ground_state": {"method": "r²SCAN+rVV10", "program": "dft", "energy_above_hull_meV_per_atom": 0, "magnetic_order": "antiferromagnetic"}, "notes_on_the_results": {"notes": ["Spin–orbit coupling, which is left out, takes much of r²SCAN+rVV10's gap, so the real masses may be far from these, and even several times lighter.", "The magnetic cell is twice as large as the crystal's primitive cell. That folds the bands, so the next band can be the same one, brought from another wavevector.", "The remaining notes are on the crystal's structure and ground state.", "In r²SCAN+rVV10, a gap as narrow as this crystal's is often half the real one, or less."]}, "run_times": {"this_property": ["r²SCAN+rVV10 single point with band energies, 6 runs (10 atoms, 392 k-points, spin-polarised): from 2.3 min (bands at 320 k-points) to 5.6 min (bands at 212 k-points) on 16 vCPUs, summing to 24 min.", "BoltzTraP2, band interpolation and Boltzmann transport (10 atoms, 10 bands, 770 irreducible k-points): 36 s on 4 vCPUs (AMD EPYC).", "Together these used 6.5 vCPU-hours."]}}